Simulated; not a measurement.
{"series": "Mo clusters on bare TiC(100)", "what_changes": "the number of atoms", "about": "These values are gathered from the members' own records, and the series may have further members that aren't given here. A pair of members is compared in the methods that have both. The methods disagree on it if two put it in opposite orders, each by more than any stated margin, and it's otherwise too close to tell if one is within that margin. Signs are counted likewise. A percentage is null where the mean size is within the margin. Agreement between methods doesn't show that they're right.", "quantities": [{"quantity": "binding of the last atom, against a lone adatom, in eV", "methods_and_checks": ["Slab DFT in our DFT code, on the lowest flat and heaped clusters that a search with learned potentials and DFT found. Each semilocal method relaxed those, and any hybrid's or VASP's values are single points. A positive binding is a gain. One that breaks or much stretches a bond of the slab counts as reacted, and is used only where no other was found, or where most clusters react. A cluster is heaped if an atom sits on top of others, or stands over 1.2 Å above one and clearly further from the slab, so an upright one counts. Any other is called flat, and can be tilted, puckered or even three-dimensional. Either may be a saddle. This method missed our own marks against measurements. In r²SCAN+rVV10, dimers' binding on metals had a median error of 47% (0.09 eV; always guessing the measured median gives 34%), too strong in 6 of 14, with the right sign in 10 of 11 changes over 0.1 eV. Lone atoms' binding, nearly all on metals, had a median error of 26% (0.53 eV; always guessing the measured median gives 15%), too strong in 21 of 26, with the right sign in 48 of 62 changes over 0.1 eV. Whether the flat cluster of six is the lower gave the observed wetting in 50 of 59 pairs, and wrongly said 'wets' in 9 and 'does not wet' in 0, while guessing that metals alone are wetted gets 50. No nitride, silica or passivated face was among these. The search can miss a form's lowest cluster, and the slab, its mesh or a sheet's cell can be too small. A search of twice the effort from another seed, on 25 random pairs whose surface mostly stays intact, ended over 0.1 eV lower for 8 of 129 structures and as much higher for 1 (by at most 1.2 eV, or 11% of that one's binding against free atoms). It found 6 forms that the first hadn't, and missed 3. With a denser mesh (and a metal one layer thicker) or a wider sheet, the binding per atom of 12 clusters of four against free atoms moved by at most 0.09 eV (2%). Heaped less flat moved by at most 0.11 eV (10% of its mean size), but for one case whose new search missed the lowest heap, by 2.0 eV."], "members": [{"member": "2 atoms", "r²SCAN+rVV10": 0.76, "RPBE": 0.89, "PBEsol": 0.95}, {"member": "3 atoms", "note": "Its own record lists doubts.", "r²SCAN+rVV10": 1.3, "RPBE": 1.26, "PBEsol": 1.38}, {"member": "4 atoms", "note": "Its own record lists doubts.", "r²SCAN+rVV10": 2.63, "RPBE": 2.39, "PBEsol": 2.6}, {"member": "5 atoms", "note": "Its own record lists doubts.", "r²SCAN+rVV10": 0.61, "RPBE": 0.81, "PBEsol": 0.73}, {"member": "6 atoms", "note": "Its own record lists doubts.", "r²SCAN+rVV10": 1.97, "RPBE": 1.62, "PBEsol": 1.97}], "agreement": {"margin": 0.05, "all methods": {"on_each_member's_sign": {"agree": 5, "disagree": 0}, "on_each_pair's_order": {"agree": 10, "disagree": 0}}, "RPBE against r²SCAN+rVV10": {"on_each_member's_sign": {"agree": 5, "disagree": 0}, "on_each_pair's_order": {"agree": 10, "disagree": 0}, "mean_difference": -0.06, "mean_absolute_difference_as_percent_of_the_mean_size": 13.2, "mean_absolute_difference_in_changes_between_members_as_percent_of_their_mean_size": 28.0}, "PBEsol against r²SCAN+rVV10": {"on_each_member's_sign": {"agree": 5, "disagree": 0}, "on_each_pair's_order": {"agree": 10, "disagree": 0}, "mean_difference": 0.072, "mean_absolute_difference_as_percent_of_the_mean_size": 5.8, "mean_absolute_difference_in_changes_between_members_as_percent_of_their_mean_size": 10.7}}}, {"quantity": "energy per atom over the bulk metal, in eV", "methods_and_checks": ["Slab DFT in our DFT code, on the lowest flat and heaped clusters that a search with learned potentials and DFT found. Each semilocal method relaxed those, and any hybrid's or VASP's values are single points. A positive binding is a gain. One that breaks or much stretches a bond of the slab counts as reacted, and is used only where no other was found, or where most clusters react. A cluster is heaped if an atom sits on top of others, or stands over 1.2 Å above one and clearly further from the slab, so an upright one counts. Any other is called flat, and can be tilted, puckered or even three-dimensional. Either may be a saddle. This method missed our own marks against measurements. In r²SCAN+rVV10, dimers' binding on metals had a median error of 47% (0.09 eV; always guessing the measured median gives 34%), too strong in 6 of 14, with the right sign in 10 of 11 changes over 0.1 eV. Lone atoms' binding, nearly all on metals, had a median error of 26% (0.53 eV; always guessing the measured median gives 15%), too strong in 21 of 26, with the right sign in 48 of 62 changes over 0.1 eV. Whether the flat cluster of six is the lower gave the observed wetting in 50 of 59 pairs, and wrongly said 'wets' in 9 and 'does not wet' in 0, while guessing that metals alone are wetted gets 50. No nitride, silica or passivated face was among these. The search can miss a form's lowest cluster, and the slab, its mesh or a sheet's cell can be too small. A search of twice the effort from another seed, on 25 random pairs whose surface mostly stays intact, ended over 0.1 eV lower for 8 of 129 structures and as much higher for 1 (by at most 1.2 eV, or 11% of that one's binding against free atoms). It found 6 forms that the first hadn't, and missed 3. With a denser mesh (and a metal one layer thicker) or a wider sheet, the binding per atom of 12 clusters of four against free atoms moved by at most 0.09 eV (2%). Heaped less flat moved by at most 0.11 eV (10% of its mean size), but for one case whose new search missed the lowest heap, by 2.0 eV."], "members": [{"member": "2 atoms", "r²SCAN+rVV10": 2.31, "RPBE": 2.05, "PBEsol": 2.21}, {"member": "3 atoms", "note": "Its own record lists doubts.", "r²SCAN+rVV10": 2.0, "RPBE": 1.78, "PBEsol": 1.9}, {"member": "4 atoms", "note": "Its own record lists doubts.", "r²SCAN+rVV10": 1.51, "RPBE": 1.36, "PBEsol": 1.45}, {"member": "5 atoms", "note": "Its own record lists doubts.", "r²SCAN+rVV10": 1.63, "RPBE": 1.42, "PBEsol": 1.55}, {"member": "6 atoms", "note": "Its own record lists doubts.", "r²SCAN+rVV10": 1.47, "RPBE": 1.33, "PBEsol": 1.41}], "agreement": {"margin": 0.04, "all methods": {"on_each_member's_sign": {"agree": 5, "disagree": 0}, "on_each_pair's_order": {"agree": 9, "disagree": 0, "too_close_to_tell": 1}}, "RPBE against r²SCAN+rVV10": {"on_each_member's_sign": {"agree": 5, "disagree": 0}, "on_each_pair's_order": {"agree": 9, "disagree": 0, "too_close_to_tell": 1}, "mean_difference": -0.196, "mean_absolute_difference_as_percent_of_the_mean_size": 11.0, "mean_absolute_difference_in_changes_between_members_as_percent_of_their_mean_size": 14.3}, "PBEsol against r²SCAN+rVV10": {"on_each_member's_sign": {"agree": 5, "disagree": 0}, "on_each_pair's_order": {"agree": 9, "disagree": 0, "too_close_to_tell": 1}, "mean_difference": -0.08, "mean_absolute_difference_as_percent_of_the_mean_size": 4.5, "mean_absolute_difference_in_changes_between_members_as_percent_of_their_mean_size": 5.5}}}, {"quantity": "heaped less flat, for the whole cluster (positive if flat is lower), in eV", "methods_and_checks": ["Slab DFT in our DFT code, on the lowest flat and heaped clusters that a search with learned potentials and DFT found. Each semilocal method relaxed those, and any hybrid's or VASP's values are single points. A positive binding is a gain. One that breaks or much stretches a bond of the slab counts as reacted, and is used only where no other was found, or where most clusters react. A cluster is heaped if an atom sits on top of others, or stands over 1.2 Å above one and clearly further from the slab, so an upright one counts. Any other is called flat, and can be tilted, puckered or even three-dimensional. Either may be a saddle. This method missed our own marks against measurements. In r²SCAN+rVV10, dimers' binding on metals had a median error of 47% (0.09 eV; always guessing the measured median gives 34%), too strong in 6 of 14, with the right sign in 10 of 11 changes over 0.1 eV. Lone atoms' binding, nearly all on metals, had a median error of 26% (0.53 eV; always guessing the measured median gives 15%), too strong in 21 of 26, with the right sign in 48 of 62 changes over 0.1 eV. Whether the flat cluster of six is the lower gave the observed wetting in 50 of 59 pairs, and wrongly said 'wets' in 9 and 'does not wet' in 0, while guessing that metals alone are wetted gets 50. No nitride, silica or passivated face was among these. The search can miss a form's lowest cluster, and the slab, its mesh or a sheet's cell can be too small. A search of twice the effort from another seed, on 25 random pairs whose surface mostly stays intact, ended over 0.1 eV lower for 8 of 129 structures and as much higher for 1 (by at most 1.2 eV, or 11% of that one's binding against free atoms). It found 6 forms that the first hadn't, and missed 3. With a denser mesh (and a metal one layer thicker) or a wider sheet, the binding per atom of 12 clusters of four against free atoms moved by at most 0.09 eV (2%). Heaped less flat moved by at most 0.11 eV (10% of its mean size), but for one case whose new search missed the lowest heap, by 2.0 eV."], "members": [{"member": "4 atoms", "note": "Its own record lists doubts.", "r²SCAN+rVV10": 3.07, "RPBE": 2.62, "PBEsol": 3.02}, {"member": "5 atoms", "note": "Its own record lists doubts.", "r²SCAN+rVV10": -0.12, "RPBE": -0.38, "PBEsol": -0.23}, {"member": "6 atoms", "note": "Its own record lists doubts.", "r²SCAN+rVV10": 1.52, "RPBE": 1.25, "PBEsol": 1.51}], "agreement": {"margin": 0.05, "all methods": {"on_each_member's_sign": {"agree": 3, "disagree": 0}, "on_each_pair's_order": {"agree": 3, "disagree": 0}}, "RPBE against r²SCAN+rVV10": {"on_each_member's_sign": {"agree": 3, "disagree": 0}, "on_each_pair's_order": {"agree": 3, "disagree": 0}, "mean_difference": -0.327, "mean_absolute_difference_as_percent_of_the_mean_size": 20.8, "mean_absolute_difference_in_changes_between_members_as_percent_of_their_mean_size": 6.0}, "PBEsol against r²SCAN+rVV10": {"on_each_member's_sign": {"agree": 3, "disagree": 0}, "on_each_pair's_order": {"agree": 3, "disagree": 0}, "mean_difference": -0.0567, "mean_absolute_difference_as_percent_of_the_mean_size": 3.6, "mean_absolute_difference_in_changes_between_members_as_percent_of_their_mean_size": 3.1}}}]}